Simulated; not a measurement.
{"formula": "Hf4Pd15In", "space_group": "P4/mmm", "property": "plasma frequency and Fermi velocity", "method": {"name": "r²SCAN", "program": "The DFT code and BoltzTraP2 26.3.1", "known_error": "In our tests on 28 metals, its plasma frequencies missed the measured ones by 13% in the median and were mostly too high, most of all in the magnets Fe and FeSn, at 1.7 and 2.6 times the measured."}, "notes": ["BoltzTraP2 interpolated the bands from 468 irreducible k-points. The sums over the Fermi surface are at 300 K, without spin–orbit coupling. The plasma frequency is Drude's, unscreened. All electrons are taken to have one mean free path λ, which isn't calculated. Correlations that make electrons heavier are left out."], "structure": {"cell": {"a": 3.982, "c": 19.944}, "sites": [["Hf", "2g", 0, 0, 0.1976], ["Hf", "2g", 0, 0, 0.3994], ["Pd", "1c", 0.5, 0.5, 0], ["Pd", "2e", 0, 0.5, 0.5], ["Pd", "2h", 0.5, 0.5, 0.2022], ["Pd", "2h", 0.5, 0.5, 0.401], ["Pd", "4i", 0, 0.5, 0.1031], ["Pd", "4i", 0, 0.5, 0.3015], ["In", "1a", 0, 0, 0]], "relaxed_in": "r²SCAN", "starting_structure": "a guess, made by putting other elements into another crystal's structure, and relaxing or resizing it with learned potentials"}, "values": {"plasma_frequency_eV": 2.59, "rms_fermi_velocity_1e5_m_per_s": 6.63, "resistivity_times_mean_free_path_1e-16_ohm_m2": 52.9, "lowest_plasma_frequency_eV": 2.3, "highest_plasma_frequency_eV": 2.72, "resistivity_times_mean_free_path_along_best_axis_1e-16_ohm_m2": 44.3, "resistivity_times_mean_free_path_along_worst_axis_1e-16_ohm_m2": 86.2}, "ground_state": {"method": "r²SCAN", "program": "dft", "energy_above_hull_meV_per_atom": 0, "magnetic_order": "none"}, "notes_on_the_results": {"notes": ["The plasma frequency is 2.72 eV in the ab plane and 2.30 along c, with a root mean square of 2.59. On their own k-mesh, these sums have 0.092 states per eV and atom at the Fermi level.", "The resistivity times λ is 44.3 × 10⁻¹⁶ Ω m² in the ab plane and 86.2 along c, with a harmonic mean of 52.9."]}, "run_times": {"this_property": ["r²SCAN single point with band energies, 7 runs (20 atoms, 144 k-points): from 18 s (bands at 40 k-points) to 1.9 min (bands at 468 k-points) on 16 vCPUs, summing to 6.7 min.", "BoltzTraP2, band interpolation and Boltzmann transport, 4 runs (20 atoms, 9 bands): from 5 s (40 irreducible k-points) to 7 s (468 irreducible k-points) on 4 vCPUs (AMD EPYC), summing to 26 s.", "Together these used 1.8 vCPU-hours."]}}